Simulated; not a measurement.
{"formula": "Zr2Ru5B2P", "space_group": "P4/mbm", "property": "plasma frequency and Fermi velocity", "method": {"name": "r²SCAN", "program": "The DFT code and BoltzTraP2 26.3.1", "known_error": "In our tests on 28 metals, its plasma frequencies missed the measured ones by 13% in the median and were mostly too high, most of all in the magnets Fe and FeSn, at 1.7 and 2.6 times the measured."}, "notes": ["BoltzTraP2 interpolated the bands from 220 irreducible k-points. The sums over the Fermi surface are at 300 K, without spin–orbit coupling. The plasma frequency is Drude's, unscreened. All electrons are taken to have one mean free path λ, which isn't calculated. Correlations that make electrons heavier are left out."], "values": {"plasma_frequency_eV": 2.88, "rms_fermi_velocity_1e5_m_per_s": 3.3, "resistivity_times_mean_free_path_1e-16_ohm_m2": 21.8, "lowest_plasma_frequency_eV": 1.91, "highest_plasma_frequency_eV": 4.19, "resistivity_times_mean_free_path_along_best_axis_1e-16_ohm_m2": 11.3, "resistivity_times_mean_free_path_along_worst_axis_1e-16_ohm_m2": 40.5}, "structure": {"cell": {"a": 9.259, "c": 3.021}, "sites": [["Zr", "4g", 0.1753, 0.6753, 0], ["Ru", "2c", 0, 0.5, 0.5], ["Ru", "8j", 0.0679, 0.2091, 0.5], ["B", "4g", 0.3762, 0.8762, 0], ["P", "2a", 0, 0, 0]], "relaxed_in": "r²SCAN", "starting_structure": "a guess, made by putting other elements into another crystal's structure, and relaxing or resizing it with learned potentials"}, "ground_state": {"method": "r²SCAN", "program": "dft", "energy_above_hull_meV_per_atom": 0, "magnetic_order": "none"}, "notes_on_the_results": {"notes": ["The plasma frequency is 1.91 eV in the ab plane and 4.19 along c, with a root mean square of 2.88. On their own k-mesh, these sums have 0.38 states per eV and atom at the Fermi level.", "The resistivity times λ is 40.5 × 10⁻¹⁶ Ω m² in the ab plane and 11.3 along c, with a harmonic mean of 21.8."]}, "run_times": {"this_property": ["r²SCAN single point with band energies, 5 runs (20 atoms, 162 k-points): from 11 s (bands at 45 k-points) to 44 s (bands at 320 k-points) on 16 vCPUs (AMD EPYC), summing to 2.2 min.", "BoltzTraP2, band interpolation and Boltzmann transport, 3 runs (20 atoms, 11 bands): from 3 s (45 irreducible k-points) to 4 s (220 irreducible k-points) on 4 vCPUs (Intel Xeon), summing to 10 s.", "Together these used 37 vCPU-minutes."]}}